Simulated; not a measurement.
{"series": "Interstitials diffusing along the coincidence interface of tetragonal WSi2(110) with Ti-terminated TiN(111)", "what_changes": "the moving element", "about": "These values are gathered from the members' own records, and the series may have further members that aren't given here. A pair of members is compared in the methods that have both. The methods disagree on it if two put it in opposite orders, each by more than any stated margin, and it's otherwise too close to tell if one is within that margin. Signs are counted likewise. A percentage is null where the mean size is within the margin. Agreement between methods doesn't show that they're right.", "quantities": [{"quantity": "migration barrier in the easiest direction, in eV", "methods_and_checks": ["r²SCAN forms and saddles in the DFT code, from a learned potential's search, with the other methods as single points on those structures, scaled to their own lattices. They're at 0 K, with one defect in a small periodic cell. Each migration barrier counts from the lowest state in its own cell, so an interface that binds the mover can have a higher one than the crystal and still carry more. A migration barrier leaves out the cost of forming the defect. Antisites weren't sought beside a guest, while one of the host's own defects stands for any small group that was found with that atom less or more. Guests weren't tried inside the liner or cap. This sort missed its lab check, of activation energies along wires' interfaces. Differences between liners or caps were off by 0.39 eV, or 128% of their measured size. Real liners and caps are often amorphous, and ours are crystals."], "members": [{"member": "B as an interstitial", "r²SCAN": 2.57, "PBEsol": 2.42, "RPBE": 2.32}, {"member": "C as an interstitial", "r²SCAN": 2.08, "PBEsol": 1.95, "RPBE": 1.82}, {"member": "N as an interstitial", "r²SCAN": 2.09, "PBEsol": 2.05, "RPBE": 1.88}, {"member": "O as an interstitial", "r²SCAN": 1.77, "PBEsol": 1.62, "RPBE": 1.55}, {"member": "F as an interstitial", "r²SCAN": 1.65, "PBEsol": 1.49, "RPBE": 1.39}, {"member": "the Si interstitial", "r²SCAN": 0.92, "PBEsol": 0.86, "RPBE": 0.9}, {"member": "the W interstitial", "note": "At the interface its lowest form is W on Si and what that has displaced, which in r²SCAN is 0.36 eV under the lowest listed one with no antisite. For the W interstitial, at the interface: in this narrow cell its displaced atoms can form a row that closes on its own image, which is no lone defect. Such forms were set aside, with the hops whose proposed paths pass them, though one such form lies 0.90 eV lower in r²SCAN, at the relaxations' settings. For the W interstitial, at the interface: its lowest form has an atom on another element's site, and might come apart. For the W interstitial, at the interface: its route along [-111] passes a form with an atom on another element's site, and such routes weren't sought systematically.", "r²SCAN": 2.79, "PBEsol": 2.57, "RPBE": 2.8}], "agreement": {"margin": 0.05, "all methods": {"on_each_member's_sign": {"agree": 7, "disagree": 0}, "on_each_pair's_order": {"agree": 20, "disagree": 0, "too_close_to_tell": 1}}, "PBEsol against r²SCAN": {"on_each_member's_sign": {"agree": 7, "disagree": 0}, "on_each_pair's_order": {"agree": 20, "disagree": 0, "too_close_to_tell": 1}, "mean_difference": -0.13, "mean_absolute_difference_as_percent_of_the_mean_size": 6.6, "mean_absolute_difference_in_changes_between_members_as_percent_of_their_mean_size": 9.8}, "RPBE against r²SCAN": {"on_each_member's_sign": {"agree": 7, "disagree": 0}, "on_each_pair's_order": {"agree": 20, "disagree": 0, "too_close_to_tell": 1}, "mean_difference": -0.173, "mean_absolute_difference_as_percent_of_the_mean_size": 8.9, "mean_absolute_difference_in_changes_between_members_as_percent_of_their_mean_size": 17.1}}}, {"quantity": "segregation energy of the lowest state, in eV (negative where it's bound)", "methods_and_checks": ["r²SCAN forms and saddles in the DFT code, from a learned potential's search, with the other methods as single points on those structures, scaled to their own lattices. They're at 0 K, with one defect in a small periodic cell. Each migration barrier counts from the lowest state in its own cell, so an interface that binds the mover can have a higher one than the crystal and still carry more. A migration barrier leaves out the cost of forming the defect. Antisites weren't sought beside a guest, while one of the host's own defects stands for any small group that was found with that atom less or more. Guests weren't tried inside the liner or cap. This sort missed its lab check, of activation energies along wires' interfaces. Differences between liners or caps were off by 0.39 eV, or 128% of their measured size. Real liners and caps are often amorphous, and ours are crystals. The perfect crystal's energy, from which a segregation energy counts, is corrected to a cell of 432 sites, by a method's own change there, or else by that of r²SCAN (or RPBE, for RPBE+D4). In MoSi2 and WSi2 a defect's energy can converge slowly with the cell's size. So a weak binding's sign may differ at a lower coverage. "], "members": [{"member": "B as an interstitial", "r²SCAN": -2.19, "PBEsol": -2.13, "RPBE": -2.12}, {"member": "C as an interstitial", "r²SCAN": -3.8, "PBEsol": -3.51, "RPBE": -3.27}, {"member": "N as an interstitial", "r²SCAN": -3.89, "PBEsol": -3.56, "RPBE": -3.39}, {"member": "O as an interstitial", "r²SCAN": -4.03, "PBEsol": -3.73, "RPBE": -3.59}, {"member": "F as an interstitial", "r²SCAN": -4.47, "PBEsol": -4.32, "RPBE": -4.1}, {"member": "the Si interstitial", "r²SCAN": -2.45, "PBEsol": -2.59, "RPBE": -2.48}, {"member": "the W interstitial", "note": "At the interface its lowest form is W on Si and what that has displaced, which in r²SCAN is 0.36 eV under the lowest listed one with no antisite. For the W interstitial, at the interface: in this narrow cell its displaced atoms can form a row that closes on its own image, which is no lone defect. Such forms were set aside, with the hops whose proposed paths pass them, though one such form lies 0.90 eV lower in r²SCAN, at the relaxations' settings. For the W interstitial, at the interface: its lowest form has an atom on another element's site, and might come apart. For the W interstitial, at the interface: its route along [-111] passes a form with an atom on another element's site, and such routes weren't sought systematically. For the W interstitial, in the perfect crystal: its route in any direction passes a form with an atom on another element's site, and such routes weren't sought systematically.", "r²SCAN": -3.85, "PBEsol": -3.91, "RPBE": -3.63}], "agreement": {"margin": 0.05, "all methods": {"on_each_member's_sign": {"agree": 7, "disagree": 0}, "on_each_pair's_order": {"agree": 17, "disagree": 1, "too_close_to_tell": 3}}, "PBEsol against r²SCAN": {"on_each_member's_sign": {"agree": 7, "disagree": 0}, "on_each_pair's_order": {"agree": 17, "disagree": 1, "too_close_to_tell": 3}, "mean_difference": 0.133, "mean_absolute_difference_as_percent_of_the_mean_size": 5.4, "mean_absolute_difference_in_changes_between_members_as_percent_of_their_mean_size": 23.4}, "RPBE against r²SCAN": {"on_each_member's_sign": {"agree": 7, "disagree": 0}, "on_each_pair's_order": {"agree": 18, "disagree": 0, "too_close_to_tell": 3}, "mean_difference": 0.3, "mean_absolute_difference_as_percent_of_the_mean_size": 8.8, "mean_absolute_difference_in_changes_between_members_as_percent_of_their_mean_size": 27.4}}}, {"quantity": "migration barrier in the easiest direction less the perfect crystal's, in eV", "methods_and_checks": ["r²SCAN forms and saddles in the DFT code, from a learned potential's search, with the other methods as single points on those structures, scaled to their own lattices. They're at 0 K, with one defect in a small periodic cell. Each migration barrier counts from the lowest state in its own cell, so an interface that binds the mover can have a higher one than the crystal and still carry more. A migration barrier leaves out the cost of forming the defect. Antisites weren't sought beside a guest, while one of the host's own defects stands for any small group that was found with that atom less or more. Guests weren't tried inside the liner or cap. This sort missed its lab check, of activation energies along wires' interfaces. Differences between liners or caps were off by 0.39 eV, or 128% of their measured size. Real liners and caps are often amorphous, and ours are crystals."], "members": [{"member": "B as an interstitial"}, {"member": "C as an interstitial", "r²SCAN": 1.2, "PBEsol": 1.03, "RPBE": 1.02}, {"member": "N as an interstitial", "r²SCAN": 1.2, "PBEsol": 1.2, "RPBE": 1.07}, {"member": "O as an interstitial", "r²SCAN": 0.82, "PBEsol": 0.66, "RPBE": 0.67}, {"member": "F as an interstitial", "r²SCAN": 1.33, "PBEsol": 1.2, "RPBE": 1.12}, {"member": "the Si interstitial", "r²SCAN": 0.47, "PBEsol": 0.43, "RPBE": 0.49}, {"member": "the W interstitial", "note": "At the interface its lowest form is W on Si and what that has displaced, which in r²SCAN is 0.36 eV under the lowest listed one with no antisite. For the W interstitial, at the interface: in this narrow cell its displaced atoms can form a row that closes on its own image, which is no lone defect. Such forms were set aside, with the hops whose proposed paths pass them, though one such form lies 0.90 eV lower in r²SCAN, at the relaxations' settings. For the W interstitial, at the interface: its lowest form has an atom on another element's site, and might come apart. For the W interstitial, at the interface: its route along [-111] passes a form with an atom on another element's site, and such routes weren't sought systematically. For the W interstitial, in the perfect crystal: its route in any direction passes a form with an atom on another element's site, and such routes weren't sought systematically.", "r²SCAN": 1.14, "PBEsol": 0.99, "RPBE": 1.25}]}, {"quantity": "activation energy of that mover's dilute flux in the easiest direction less the perfect crystal's, in eV (with the segregation energy counted)", "methods_and_checks": ["r²SCAN forms and saddles in the DFT code, from a learned potential's search, with the other methods as single points on those structures, scaled to their own lattices. They're at 0 K, with one defect in a small periodic cell. Each migration barrier counts from the lowest state in its own cell, so an interface that binds the mover can have a higher one than the crystal and still carry more. A migration barrier leaves out the cost of forming the defect. Antisites weren't sought beside a guest, while one of the host's own defects stands for any small group that was found with that atom less or more. Guests weren't tried inside the liner or cap. This sort missed its lab check, of activation energies along wires' interfaces. Differences between liners or caps were off by 0.39 eV, or 128% of their measured size. Real liners and caps are often amorphous, and ours are crystals. The perfect crystal's energy, from which a segregation energy counts, is corrected to a cell of 432 sites, by a method's own change there, or else by that of r²SCAN (or RPBE, for RPBE+D4). In MoSi2 and WSi2 a defect's energy can converge slowly with the cell's size. So a weak binding's sign may differ at a lower coverage. "], "members": [{"member": "B as an interstitial", "r²SCAN": -1.33, "PBEsol": -1.25, "RPBE": -1.18}, {"member": "C as an interstitial", "r²SCAN": -2.61, "PBEsol": -2.48, "RPBE": -2.25}, {"member": "N as an interstitial", "r²SCAN": -2.68, "PBEsol": -2.36, "RPBE": -2.33}, {"member": "O as an interstitial", "r²SCAN": -3.21, "PBEsol": -3.07, "RPBE": -2.91}, {"member": "F as an interstitial", "r²SCAN": -3.13, "PBEsol": -3.13, "RPBE": -2.98}, {"member": "the Si interstitial", "r²SCAN": -1.98, "PBEsol": -2.16, "RPBE": -1.98}, {"member": "the W interstitial", "note": "At the interface its lowest form is W on Si and what that has displaced, which in r²SCAN is 0.36 eV under the lowest listed one with no antisite. For the W interstitial, at the interface: in this narrow cell its displaced atoms can form a row that closes on its own image, which is no lone defect. Such forms were set aside, with the hops whose proposed paths pass them, though one such form lies 0.90 eV lower in r²SCAN, at the relaxations' settings. For the W interstitial, at the interface: its lowest form has an atom on another element's site, and might come apart. For the W interstitial, at the interface: its route along [-111] passes a form with an atom on another element's site, and such routes weren't sought systematically. For the W interstitial, in the perfect crystal: its route in any direction passes a form with an atom on another element's site, and such routes weren't sought systematically.", "r²SCAN": -2.71, "PBEsol": -2.92, "RPBE": -2.37}], "agreement": {"margin": 0.05, "all methods": {"on_each_member's_sign": {"agree": 7, "disagree": 0}, "on_each_pair's_order": {"agree": 18, "disagree": 2, "too_close_to_tell": 1}}, "PBEsol against r²SCAN": {"on_each_member's_sign": {"agree": 7, "disagree": 0}, "on_each_pair's_order": {"agree": 18, "disagree": 2, "too_close_to_tell": 1}, "mean_difference": 0.04, "mean_absolute_difference_as_percent_of_the_mean_size": 6.0, "mean_absolute_difference_in_changes_between_members_as_percent_of_their_mean_size": 29.4}, "RPBE against r²SCAN": {"on_each_member's_sign": {"agree": 7, "disagree": 0}, "on_each_pair's_order": {"agree": 19, "disagree": 1, "too_close_to_tell": 1}, "mean_difference": 0.236, "mean_absolute_difference_as_percent_of_the_mean_size": 9.3, "mean_absolute_difference_in_changes_between_members_as_percent_of_their_mean_size": 20.8}}}]}